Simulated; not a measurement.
{"series": "Substitution in water of C[Si]1(C)O[Si](C)(C)O[Si:1](C)(C)[O:2][Si](C)(C)O1, with 3 further water molecules", "what_changes": "the etchant", "about": "These values are gathered from the members' own records, and the series may have further members that aren't given here. A pair of members is compared in the methods that have both. The methods disagree on it if two put it in opposite orders, each by more than any stated margin, and it's otherwise too close to tell if one is within that margin. Signs are counted likewise. A percentage is null where the mean size is within the margin. Agreement between methods doesn't show that they're right.", "quantities": [{"quantity": "the free-energy barrier at 25 °C, in kJ/mol, as the largest rise from the separate reactants, their complex or an intermediate", "methods_and_checks": ["Each cluster is a free molecule, whose name gives the bond that breaks after a dash, or as atoms 1 and 2 of its SMILES, and one step's rate isn't a film's etch rate. The functionals' values are def2-TZVPD single points by PySCF 2.15.1, in SMD water unless another continuum is named, on B3LYP-D4's structures, which a learned potential proposed, and with B3LYP-D4's vibrations. Any CCSD(T) is Psi4 1.11's DLPNO, with MP2's correction to the basis limit and ωB97M-V's solvation. The separate reactants are the cluster alone, and the etchant with its waters, each at 1 mol/L but for water, which is pure. Every method's barrier is along the path whose top is the lowest found by ωB97M-V, though it may start from a minimum beside that path, and every method's highest free energy is on that same path, which needn't be the lowest by the other methods. These calculations missed their check against measurements. ωB97M-V's barriers are 13 kJ/mol (17%) off on average for molecules in water, and order 49 of 53 clearly different pairs rightly, but its differences are about as far off as the measured ones are large. Against films' etch rates it's 27 kJ/mol (30%) off for Si, Ge and their compounds, and 44 (54%) too low for metals' oxides. It orders only 24 of 35 clear pairs of films rightly, and wrongly makes nitride faster than silica in dilute HF, and Ge slower than Si in H₂O₂.", "Water's own path also runs in such a bath, so a barrier above water's doesn't mean that this etchant slows the step.", {"for": ["H₃O⁺ (hydrolysis)"], "about": "H₃O⁺ has to stay beside the bond, and one of its own few waters attacks, so its barrier is probably higher than in a bath. "}], "members": [{"member": "OH⁻", "note": "Associative.", "ωB97M-V": 83.0, "PBE0-D3(BJ)": 94.8, "r²SCAN-D4": 87.3, "ωB97M-V in C-PCM": 88.1}, {"member": "H₃O⁺ (hydrolysis)", "note": "Associative. Its record lists a doubt.", "PBE0-D3(BJ)": 99.0, "r²SCAN-D4": 99.7, "LC-ωPBE-D3(BJ)": 98.3, "ωB97M-V in C-PCM": 99.5}]}, {"quantity": "the path's highest free energy above the separate reactants at 25 °C, in kJ/mol", "methods_and_checks": ["Each cluster is a free molecule, whose name gives the bond that breaks after a dash, or as atoms 1 and 2 of its SMILES, and one step's rate isn't a film's etch rate. The functionals' values are def2-TZVPD single points by PySCF 2.15.1, in SMD water unless another continuum is named, on B3LYP-D4's structures, which a learned potential proposed, and with B3LYP-D4's vibrations. Any CCSD(T) is Psi4 1.11's DLPNO, with MP2's correction to the basis limit and ωB97M-V's solvation. The separate reactants are the cluster alone, and the etchant with its waters, each at 1 mol/L but for water, which is pure. Every method's barrier is along the path whose top is the lowest found by ωB97M-V, though it may start from a minimum beside that path, and every method's highest free energy is on that same path, which needn't be the lowest by the other methods. These calculations missed their check against measurements. ωB97M-V's barriers are 13 kJ/mol (17%) off on average for molecules in water, and order 49 of 53 clearly different pairs rightly, but its differences are about as far off as the measured ones are large. Against films' etch rates it's 27 kJ/mol (30%) off for Si, Ge and their compounds, and 44 (54%) too low for metals' oxides. It orders only 24 of 35 clear pairs of films rightly, and wrongly makes nitride faster than silica in dilute HF, and Ge slower than Si in H₂O₂.", "Water's own path also runs in such a bath, so a barrier above water's doesn't mean that this etchant slows the step.", {"for": ["H₃O⁺ (hydrolysis)"], "about": "H₃O⁺ has to stay beside the bond, and one of its own few waters attacks, so its barrier is probably higher than in a bath. "}], "members": [{"member": "OH⁻", "ωB97M-V": 83.0, "PBE0-D3(BJ)": 94.8, "r²SCAN-D4": 87.3, "ωB97M-V in C-PCM": 88.1}, {"member": "H₃O⁺ (hydrolysis)", "PBE0-D3(BJ)": 99.0, "r²SCAN-D4": 99.7, "LC-ωPBE-D3(BJ)": 98.3, "ωB97M-V in C-PCM": 99.5}]}]}